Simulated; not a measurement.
{"material": "Im-3m Ta(100) on Pmc2₁ AlInN₂(010) [wurtzite (10-10)]", "family": "metals on semiconductors and insulators", "design": {"substrate": "AlInN2", "film": "Ta", "fit": 1}, "method": "One abrupt interface between two stoichiometric slabs in vacuum, at 0 K, with the film strained to the substrate. Indices are on the axes of each space group's standard setting. Each crystal was relaxed beforehand in r²SCAN+rVV10 in VASP. The learned potential PET-MAD ranked its faces and endings, and with D3 chose the arrangement, and but for magnetic metals and some other magnets set the film's thinning and inner displacements and each slab's far face, which DFT holds as they are. r²SCAN+rVV10 in our DFT code (PAW, 480 eV, dipole correction) relaxed up to 6 Å on each side of the interface, and the same atoms of each slab alone, for up to three pairs of endings. The values are those of the pair with the highest work of separation less the cost of its two cuts, which is the potential's less what the bare slabs gain in DFT. Band edges are those of the unstrained bulk crystals in HSE06, plus any spin–orbit shift from r²SCAN in VASP, lined up by the atoms' potentials in each slab's middle, and followed to the interface along any field there.", "check_against_measurements": {"summary": "The barriers were compared with published measurements on 249 pairs, whatever face was measured and with a pair's two barriers related by its measured gap, and were 0.45 eV off for electrons and 0.53 for holes (root mean square), with the largest misses on wide gaps. Their differences between two substrates under one metal beat predicting none, though for electrons only narrowly without the gaps of over 5 eV, but those between two metals on one substrate didn't: they were 0.44 eV off against 0.38, though 70% of those measured at 0.2 eV or more had the right sign. The works were compared with those of 62 pairs, mostly from liquid drops on ceramics or glass and then raised by 28% (the median by which the solid metals' calculated surface energies exceed their liquids' measured surface tensions), and were 0.76 J/m² too high on average, most of all on nitrides, SiC and diamond, and their differences were worse than predicting none (1.04 against 0.54 J/m²). The dipole is unchecked. Where two metals' barriers were calculated to differ by 0.65 eV or more, the measured difference was typically a third of that, so a ranking of metals is the calculation's, and may not hold in real contacts. The 25 electron barriers that were calculated at 0.6 eV or less, with 1.5 eV or more for holes, were 0.5 eV too low on average. About a fifth of the library was added after this comparison: most of its magnets, ordered alloys and semimetals, every crystal of over 24 atoms, and those with Pr, Nd or a noble gas. Eleven electron barriers with those metals, seven of them Cr's, were then 0.77 eV off, or 0.43 without Cr on BN, which was 2.2 eV too low. Three more were stopped unfinished.", "properties": {"electron barrier": {"bar": "missed, with an error in a change of substrate of 0.63 eV, against a bar of 0.40 and 1.31 for predicting no change", "least_change_taken_as_resolved": "0.65 eV"}, "hole barrier": {"bar": "missed, with an error in a change of substrate of 0.80 eV, against a bar of 0.40 and 1.71 for predicting no change", "least_change_taken_as_resolved": "0.8 eV"}}, "failed": {"a barrier's change between two metals on one substrate": "an error of 0.44 eV, against a bar of 0.40 and 0.38 for predicting no change", "work of separation": "an error in a change of 1.04 J/m², against a bar of 0.45 and 0.54 for predicting no change"}}, "known_limit": "Against measurements of liquid metals on crystals with a gap, this method's works of separation did worse than predicting no change. They are those of ideal, clean faces, and can be many times the measured ones, above all on diamond, SiC and nitrides.", "warnings": ["Under this face, AlInN₂'s ordered cell has planes with unlike shares of In and Al, where a random alloy's are alike. So its bare levels and the values belong to this ordering and ending, and needn't be the alloy's.", "AlInN₂ is a small ordered cell, which stands for a crystal whose mixed atoms are usually disordered. Its gap and band edges may differ from a random one's by a few tenths of an eV.", "Nothing tests how far the two crystals would react in time, or whether this interface could be grown. Other faces, endings or oxygen contents can give very different values."], "substrate": {"formula": "AlInN2", "space_group": "Pmc2_1", "lattice_lengths_A": [3.288, 5.762, 5.368], "face": "(010)", "cells_in_the_ending": 1, "outer_planes_before_relaxing": "InN, AlN at 1.0 Å, AlN at 2.7 Å", "on_the_relaxed_bare_face": "each element's outermost atom lies at a depth of 0.0 Å for N, 0.1 Å for In and 0.8 Å for Al", "hse06_gap_eV": 2.51, "r2scan_rvv10_gap_without_spin_orbit_coupling_eV": 1.75, "spin_orbit_coupling_included": true, "bare_ionisation_energy_eV": 6.04, "bare_electron_affinity_eV": 3.53}, "film": {"formula": "Ta", "space_group": "Im-3m", "lattice_lengths_A": [3.294, 3.294, 3.294], "face": "(100)", "cells_in_the_ending": 1, "outer_planes_before_relaxing": "Ta, Ta at 1.6 Å", "note": "The lattice lengths are the unstrained crystal's, and the bare levels the strained film's.", "bare_work_function_eV": 4.07}, "fit": "5 cells of Ta(100) on 3 of AlInN₂(010), with [001] along [100], in 53.0 Å² and 131 atoms; the film is strained by −0.2% and −2.2% in the plane and +1.8% along its normal", "values": {"electron_barrier_eV": 0.31, "hole_barrier_eV": 2.21, "work_of_separation_J_per_m2": 3.17, "shortest_distance_across_A": 2.02, "interface_dipole_eV": 0.24}, "standard_errors": {}, "definitions": {"electron_barrier_eV": "The substrate's conduction edge less the Fermi level.", "hole_barrier_eV": "The Fermi level less the substrate's valence edge.", "work_of_separation_J_per_m2": "The energy to part the interface into two relaxed slabs, with the film still strained.", "shortest_distance_across_A": "The shortest distance between an atom of the substrate and one of the film.", "interface_dipole_eV": "How far joining raises the film's levels against the substrate's, from where a common vacuum level puts them."}, "search": ["the learned potential PET-MAD, with D3's dispersion, relaxed 32 placings, and has a work of separation of 3.31 J/m² for this one", "AlInN₂ ends, before relaxing and in one cell of its face, in InN, AlN at 1.0 Å, AlN at 2.7 Å", "AlInN₂'s indices are on its ordered cell's axes, and its (010) is the (10-10) face of its parent wurtzite"], "other_endings": [], "bonding": "shortest distance across 2.02 Å (Ta–N, the film's atom first); contacts within 1.17 times their covalent radii and 0.7 Å of both atoms' shortest: Ta–N 5.7 per nm² at 2.02–2.05 Å, Ta–In 9.4 per nm² at 2.80–3.21 Å", "structure": {"cell_A": [[3.288, 0.0, 0.0], [0.0, 16.105, 0.0], [0.0, 0.0, 46.08]], "symbols": "In N Al N N Al N In In N Al N N Al N In In N Al N N Al N In In N Al N N Al N In In N Al N N Al N In In N Al N N Al N In In N Al N N Al N In In N Al N N Al N In In N Al N N Al N In In N Al N N Al N In In N Al N N Al N In In N Al N N Al N In Ta Ta Ta Ta Ta Ta Ta Ta Ta Ta Ta Ta Ta Ta Ta Ta Ta Ta Ta Ta Ta Ta Ta Ta Ta Ta Ta Ta Ta Ta Ta Ta Ta Ta Ta", "substrate_atoms": 96, "positions_from_the_learned_potential_A": [[3.29, 5.17, 6.71], [3.29, 3.13, 6.55], [1.64, 2.66, 7.34], [1.64, 0.78, 7.58], [1.64, 3.48, 9.1], [1.64, 5.35, 9.32], [3.29, 0.51, 10.13], [3.29, 2.69, 10.2], [0.0, 5.36, 12.23], [0.0, 3.18, 12.31], [1.64, 2.67, 13.17], [1.64, 0.8, 13.32], [1.64, 3.48, 14.87], [1.64, 5.36, 15.02], [0.0, 0.5, 15.88], [0.0, 2.68, 15.96], [0.0, 5.36, 17.99], [0.0, 3.18, 18.07], [1.64, 2.67, 18.93], [1.64, 0.8, 19.08], [1.64, 3.48, 20.63], [1.64, 5.36, 20.78], [0.0, 0.5, 21.64], [0.0, 2.68, 21.72], [0.03, 5.36, 23.74], [0.01, 3.18, 23.84], [1.65, 2.69, 24.7], [1.66, 0.8, 24.89], [1.62, 3.56, 26.38], [1.74, 5.45, 26.57], [0.05, 0.44, 27.54], [3.21, 2.78, 27.56], [3.29, 10.54, 6.71], [3.29, 8.5, 6.55], [1.64, 8.03, 7.34], [1.64, 6.15, 7.58], [1.64, 8.84, 9.1], [1.64, 10.71, 9.32], [3.29, 5.88, 10.13], [3.29, 8.06, 10.2], [0.0, 10.73, 12.23], [0.0, 8.55, 12.31], [1.64, 8.04, 13.17], [1.64, 6.16, 13.32], [1.64, 8.85, 14.87], [1.64, 10.73, 15.02], [0.0, 5.87, 15.88], [0.0, 8.05, 15.96], [0.0, 10.73, 17.99], [0.0, 8.55, 18.07], [1.64, 8.04, 18.93], [1.64, 6.16, 19.08], [1.64, 8.85, 20.63], [1.64, 10.73, 20.78], [0.0, 5.87, 21.64], [0.0, 8.05, 21.72], [3.28, 10.71, 23.71], [3.27, 8.54, 23.82], [1.62, 8.02, 24.67], [1.68, 6.15, 24.85], [1.54, 8.86, 26.33], [1.64, 10.71, 26.44], [0.12, 6.01, 27.53], [3.12, 8.41, 27.64], [3.29, 15.91, 6.71], [3.29, 13.87, 6.55], [1.64, 13.4, 7.34], [1.64, 11.52, 7.58], [1.64, 14.21, 9.1], [1.64, 16.08, 9.32], [3.29, 11.25, 10.13], [3.29, 13.43, 10.2], [0.0, 16.1, 12.23], [0.0, 13.92, 12.31], [1.64, 13.41, 13.17], [1.64, 11.53, 13.32], [1.64, 14.22, 14.87], [1.64, 16.09, 15.02], [0.0, 11.24, 15.88], [0.0, 13.42, 15.96], [0.0, 16.1, 17.99], [0.0, 13.92, 18.07], [1.64, 13.41, 18.93], [1.64, 11.53, 19.08], [1.64, 14.22, 20.63], [1.64, 16.09, 20.78], [0.0, 11.24, 21.64], [0.0, 13.42, 21.72], [0.01, 0.02, 23.74], [3.27, 13.94, 23.81], [1.63, 13.41, 24.64], [1.64, 11.54, 24.8], [1.59, 14.2, 26.33], [1.68, 16.06, 26.55], [0.01, 11.07, 27.44], [3.19, 13.47, 27.53], [1.04, 3.77, 39.53], [2.68, 2.16, 38.05], [1.04, 3.77, 36.36], [2.69, 2.16, 34.66], [1.07, 3.75, 33.06], [2.72, 2.07, 31.38], [1.21, 3.66, 29.93], [1.04, 0.55, 39.53], [2.68, 15.04, 38.05], [1.04, 0.55, 36.36], [2.69, 15.04, 34.66], [1.03, 0.56, 33.09], [2.72, 15.16, 31.42], [0.77, 0.5, 29.45], [1.04, 13.43, 39.53], [2.68, 11.82, 38.05], [1.04, 13.43, 36.36], [2.69, 11.82, 34.66], [1.06, 13.44, 33.07], [2.66, 11.84, 31.42], [1.2, 13.57, 30.01], [1.04, 10.21, 39.53], [2.68, 8.6, 38.05], [1.04, 10.21, 36.36], [2.69, 8.6, 34.66], [1.0, 10.1, 32.86], [2.67, 8.6, 30.79], [0.68, 10.78, 29.35], [1.04, 6.99, 39.53], [2.68, 5.38, 38.05], [1.04, 6.99, 36.36], [2.69, 5.38, 34.66], [1.01, 7.09, 32.86], [2.68, 5.32, 31.43], [0.76, 6.39, 29.4]], "relaxed_positions_A": [[3.29, 5.17, 6.71], [3.29, 3.13, 6.55], [1.64, 2.66, 7.34], [1.64, 0.78, 7.58], [1.64, 3.48, 9.1], [1.64, 5.35, 9.32], [3.29, 0.51, 10.13], [3.29, 2.69, 10.2], [0.0, 5.36, 12.23], [0.0, 3.18, 12.31], [1.64, 2.67, 13.17], [1.64, 0.8, 13.32], [1.64, 3.48, 14.87], [1.64, 5.36, 15.02], [0.0, 0.5, 15.88], [0.0, 2.68, 15.96], [0.0, 5.36, 17.99], [0.0, 3.18, 18.07], [1.64, 2.67, 18.93], [1.64, 0.8, 19.08], [1.64, 3.48, 20.63], [1.64, 5.36, 20.78], [0.0, 0.5, 21.64], [0.0, 2.68, 21.72], [0.03, 5.36, 23.75], [0.01, 3.18, 23.83], [1.65, 2.7, 24.72], [1.66, 0.82, 24.9], [1.63, 3.56, 26.39], [1.75, 5.45, 26.57], [0.04, 0.48, 27.56], [3.21, 2.81, 27.6], [3.29, 10.54, 6.71], [3.29, 8.5, 6.55], [1.64, 8.03, 7.34], [1.64, 6.15, 7.58], [1.64, 8.84, 9.1], [1.64, 10.71, 9.32], [3.29, 5.88, 10.13], [3.29, 8.06, 10.2], [0.0, 10.73, 12.23], [0.0, 8.55, 12.31], [1.64, 8.04, 13.17], [1.64, 6.16, 13.32], [1.64, 8.85, 14.87], [1.64, 10.73, 15.02], [0.0, 5.87, 15.88], [0.0, 8.05, 15.96], [0.0, 10.73, 17.99], [0.0, 8.55, 18.07], [1.64, 8.04, 18.93], [1.64, 6.16, 19.08], [1.64, 8.85, 20.63], [1.64, 10.73, 20.78], [0.0, 5.87, 21.64], [0.0, 8.05, 21.72], [3.28, 10.72, 23.73], [3.25, 8.55, 23.81], [1.61, 8.03, 24.69], [1.68, 6.16, 24.85], [1.51, 8.86, 26.33], [1.64, 10.71, 26.45], [0.13, 6.04, 27.51], [3.08, 8.39, 27.64], [3.29, 15.91, 6.71], [3.29, 13.87, 6.55], [1.64, 13.4, 7.34], [1.64, 11.52, 7.58], [1.64, 14.21, 9.1], [1.64, 16.08, 9.32], [3.29, 11.25, 10.13], [3.29, 13.43, 10.2], [0.0, 16.1, 12.23], [0.0, 13.92, 12.31], [1.64, 13.41, 13.17], [1.64, 11.53, 13.32], [1.64, 14.22, 14.87], [1.64, 16.09, 15.02], [0.0, 11.24, 15.88], [0.0, 13.42, 15.96], [0.0, 16.1, 17.99], [0.0, 13.92, 18.07], [1.64, 13.41, 18.93], [1.64, 11.53, 19.08], [1.64, 14.22, 20.63], [1.64, 16.09, 20.78], [0.0, 11.24, 21.64], [0.0, 13.42, 21.72], [0.01, 0.02, 23.77], [3.27, 13.95, 23.81], [1.62, 13.43, 24.66], [1.64, 11.55, 24.8], [1.57, 14.22, 26.35], [1.68, 16.08, 26.57], [0.0, 11.08, 27.43], [3.16, 13.51, 27.58], [1.06, 3.75, 39.57], [2.71, 2.13, 38.09], [1.06, 3.75, 36.4], [2.71, 2.14, 34.7], [1.09, 3.76, 33.08], [2.7, 2.07, 31.4], [1.23, 3.7, 29.96], [1.06, 0.53, 39.57], [2.71, 15.02, 38.09], [1.06, 0.52, 36.4], [2.71, 15.02, 34.7], [1.05, 0.54, 33.08], [2.72, 15.1, 31.42], [0.75, 0.52, 29.48], [1.06, 13.41, 39.57], [2.71, 11.8, 38.09], [1.06, 13.41, 36.4], [2.71, 11.8, 34.7], [1.09, 13.4, 33.1], [2.68, 11.75, 31.47], [1.24, 13.44, 30.02], [1.06, 10.19, 39.57], [2.71, 8.58, 38.09], [1.06, 10.19, 36.4], [2.71, 8.58, 34.7], [1.02, 10.07, 32.92], [2.69, 8.57, 30.81], [0.67, 10.73, 29.32], [1.06, 6.97, 39.57], [2.71, 5.35, 38.09], [1.06, 6.97, 36.4], [2.71, 5.36, 34.7], [1.04, 7.07, 32.9], [2.7, 5.36, 31.45], [0.78, 6.41, 29.39]], "largest_force_eV_per_A": 0.059}, "run_times": ["structure search with the learned potential PET-MAD and D3 (131 atoms): 272 s on 16 vCPUs (AMD EPYC).", "r²SCAN+rVV10 potentials and edges of a bulk crystal in our DFT code (8 atoms): 5 s on 16 vCPUs (AMD EPYC).", "HSE06 band edges of a bulk crystal in our DFT code (8 atoms): 9 s on 16 vCPUs (AMD EPYC).", "r²SCAN+rVV10 relaxation of a slab in our DFT code, 3 runs (35 to 131 atoms): 41 to 445 s each on 16 vCPUs (AMD EPYC).", "r²SCAN+rVV10 single point of a slab in our DFT code, 3 runs (35 to 131 atoms): 21 to 180 s each on 16 vCPUs (AMD EPYC, Intel Xeon)."]}